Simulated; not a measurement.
{"material": "I4₁/amd LuPO₄(110) on C2/c LaNbO₄(010)", "family": "junctions of semiconductors and insulators", "design": {"substrate": "LaNbO4", "film": "LuPO4", "fit": 1}, "method": "One abrupt interface between two stoichiometric slabs in vacuum, at 0 K, with the film strained to the substrate. Each crystal was relaxed beforehand in r²SCAN+rVV10 in VASP. The learned potential PET-MAD ranked its faces and endings, and with D3 chose the arrangement, and but for a ferromagnet set the film's thinning and inner displacements and each slab's far face, which DFT holds as they are. r²SCAN+rVV10 in our DFT code (PAW, 480 eV, dipole correction) relaxed up to 6 Å on each side of the interface, and the same atoms of each slab alone, for up to three pairs of endings. The values are those of the pair with the highest work of separation less what its two cuts cost in the potential. Band edges are those of the unstrained bulk crystals in HSE06, plus any spin–orbit shift from r²SCAN in VASP, lined up by the atoms' potentials in each slab's middle, and followed to the interface along any field there.", "check_against_measurements": {"summary": "The valence offsets were compared with published measurements on 103 pairs, whatever face was measured, and the conduction offsets on 40, many of them derived from measured gaps. They were 0.91 and 0.93 eV off (root mean square). Half of the valence offsets were within 0.38 eV, but 19 missed by over 1 eV, and the worst by 3.9 eV. Sorted afterwards, those with a face that is said to be made neutral by a partly filled plane, or with a warning of a field, did no better than predicting no change, and those with a gap of over 6 eV were about 1.2 eV off. The work and the dipole are unchecked. About a fifth of the library was added after this comparison: most of its magnets, ordered alloys and semimetals, every crystal of over 24 atoms, and those with Pr, Nd or a noble gas.", "properties": {"valence offset": {"bar": "missed, with a mean error in a change of 0.92 eV, against a bar of 0.35 and 1.76 for predicting no change", "least_change_taken_as_resolved": "0.95 eV"}, "conduction offset": {"bar": "missed, with a mean error in a change of 0.70 eV, against a bar of 0.35 and 1.42 for predicting no change", "least_change_taken_as_resolved": "0.95 eV"}}}, "known_limit": "Where our DFT code holds a lanthanide's 4f shell in the core, it uses pslibrary's PAW files with an added f projector. That projector was set by agreement with VASP, so a repeat in VASP isn't wholly independent. Our DFT code often warns that a k-mesh, which is shifted off Γ, lacks the crystal's symmetry. For 107 bulk crystals with that warning, the HSE06 gaps were within 0.1 eV of VASP's. Its effect on the slabs is untested.", "warnings": ["The 4f electrons of Lu are held in the core, as for a trivalent atom.", "Nothing tests whether the two crystals would react, or whether this interface could be grown. Other faces, endings or oxygen contents can give very different values."], "caution": "Some of these results are doubtful; see the notes after them.", "substrate": {"formula": "LaNbO4", "space_group": "C2/c", "lattice_lengths_A": [7.321, 11.467, 5.193], "face": "(010)", "cells_in_the_ending": 1, "outer_planes_before_relaxing": "O₂, La at 0.9 Å, Nb at 1.2 Å, O₂ at 2.0 Å", "hse06_gap_eV": 5.26, "spin_orbit_coupling_included": true, "bare_ionisation_energy_eV": 7.89, "bare_electron_affinity_eV": 2.62}, "film": {"formula": "LuPO4", "space_group": "I4_1/amd", "lattice_lengths_A": [6.708, 6.708, 5.913], "face": "(110)", "cells_in_the_ending": 1, "outer_planes_before_relaxing": "O₂, LuP at 0.8 Å, O₂ at 1.7 Å, O₂ at 2.4 Å", "hse06_gap_eV": 8.29, "spin_orbit_coupling_included": true, "bare_ionisation_energy_eV": 9.06, "bare_electron_affinity_eV": 0.77}, "fit": "2 cells of LuPO₄(110) on 2 of LaNbO₄(010), with [1-1-1] along [101], in 57.6 Å² and 192 atoms; the film is strained by +3.3% and −0.6% in the plane and −1.3% along its normal", "values": {"valence_offset_eV": -0.19, "conduction_offset_eV": 2.84, "work_of_separation_J_per_m2": 1.14, "shortest_distance_across_A": 2.14, "interface_dipole_eV": 0.99, "alignment": "straddling (type I), with the lower conduction edge in LaNbO₄ and the higher valence edge in LaNbO₄"}, "standard_errors": {}, "definitions": {"valence_offset_eV": "The film's valence edge less the substrate's.", "conduction_offset_eV": "The film's conduction edge less the substrate's.", "work_of_separation_J_per_m2": "The energy to part the interface into two relaxed slabs, with the film still strained.", "shortest_distance_across_A": "The shortest distance between an atom of the substrate and one of the film.", "interface_dipole_eV": "How far joining raises the film's levels against the substrate's, from where a common vacuum level puts them."}, "search": ["the learned potential PET-MAD, with D3's dispersion, relaxed 32 placings, and has a work of separation of 1.10 J/m² for this one", "LaNbO₄ ends, before relaxing and in one cell of its face, in O₂, La at 0.9 Å, Nb at 1.2 Å, O₂ at 2.0 Å", "LuPO₄ ends, before relaxing and in one cell of its face, in O₂, LuP at 0.8 Å, O₂ at 1.7 Å, O₂ at 2.4 Å"], "other_endings": [], "bonding": "shortest distance across 2.14 Å (Lu–O, the film's atom first); contacts within 1.17 times their covalent radii and 0.7 Å of both atoms' shortest: Lu–O 7.0 per nm² at 2.14–2.32 Å, O–Nb 1.7 per nm² at 2.26 Å, O–La 5.2 per nm² at 2.49–2.56 Å, P–La 1.7 per nm² at 3.06 Å", "structure": {"cell_A": [[0.408, 5.542, 0.0], [-10.385, 0.0, 0.0], [0.0, 0.0, 56.0]], "symbols": "O O La Nb O O O O Nb La O O O O La Nb O O O O Nb La O O O O La Nb O O O O Nb La O O O O La Nb O O O O Nb La O O O O La Nb O O O O Nb La O O O O La Nb O O O O Nb La O O O O La Nb O O O O Nb La O O O O La Nb O O O O Nb La O O O O Lu P O O O O Lu P O O O O Lu P O O O O Lu P O O O O Lu P O O O O Lu P O O O O Lu P O O O O Lu P O O O O Lu P O O O O Lu P O O O O Lu P O O O O Lu P O O O O Lu P O O O O Lu P O O O O Lu P O O O O Lu P O O", "substrate_atoms": 96, "positions_from_the_learned_potential_A": [[0.07, 4.47, 7.4], [-2.26, 1.09, 7.4], [-3.69, 2.78, 8.29], [-1.3, 0.01, 8.51], [-2.13, 4.28, 9.31], [-0.05, 1.27, 9.31], [-2.73, 1.34, 10.12], [-4.65, 4.21, 10.12], [-3.89, 0.0, 10.88], [-1.09, 2.77, 11.2], [-5.08, 0.82, 12.05], [-2.31, 4.72, 12.05], [-2.51, 1.94, 13.09], [-4.87, 3.6, 13.09], [-1.3, 0.0, 13.95], [-3.69, 2.77, 14.25], [-4.82, 1.46, 15.07], [-2.56, 4.08, 15.07], [0.04, 4.08, 15.81], [-2.23, 1.46, 15.81], [-1.09, 2.77, 16.63], [-3.49, 5.54, 16.93], [-2.27, 3.6, 17.79], [0.08, 1.94, 17.79], [0.29, 4.71, 18.82], [-2.48, 0.83, 18.82], [-3.69, 2.77, 19.69], [-1.3, 0.0, 19.99], [-2.02, 4.23, 20.8], [-0.16, 1.31, 20.8], [-2.76, 1.31, 21.54], [-4.62, 4.23, 21.54], [-3.49, 5.54, 22.36], [-1.09, 2.77, 22.66], [-5.07, 0.83, 23.53], [-2.31, 4.71, 23.53], [-2.52, 1.92, 24.52], [-4.86, 3.56, 24.48], [-0.88, 5.51, 25.38], [-3.78, 2.65, 25.67], [-4.76, 1.24, 26.45], [-2.52, 3.88, 26.55], [0.04, 4.07, 27.24], [-2.28, 1.29, 27.24], [-1.18, 2.72, 27.89], [-3.5, 5.3, 28.34], [-2.16, 3.48, 29.27], [-0.27, 1.77, 29.25], [-5.12, 4.47, 7.4], [-7.45, 1.09, 7.4], [-8.89, 2.78, 8.29], [-6.49, 0.01, 8.51], [-7.32, 4.28, 9.31], [-5.24, 1.27, 9.31], [-7.92, 1.34, 10.12], [-9.84, 4.21, 10.12], [-9.09, 0.0, 10.88], [-6.29, 2.77, 11.2], [-10.27, 0.82, 12.05], [-7.5, 4.72, 12.05], [-7.71, 1.94, 13.09], [-10.06, 3.6, 13.09], [-6.49, 0.0, 13.95], [-8.88, 2.77, 14.25], [-10.02, 1.46, 15.07], [-7.75, 4.08, 15.07], [-5.15, 4.08, 15.81], [-7.42, 1.46, 15.81], [-6.29, 2.77, 16.63], [-8.68, 5.54, 16.93], [-7.46, 3.6, 17.79], [-5.11, 1.94, 17.79], [-4.91, 4.71, 18.82], [-7.67, 0.83, 18.82], [-8.88, 2.77, 19.69], [-6.49, 0.0, 19.99], [-7.22, 4.23, 20.8], [-5.36, 1.31, 20.8], [-7.95, 1.31, 21.54], [-9.81, 4.23, 21.54], [-8.68, 5.54, 22.36], [-6.29, 2.77, 22.66], [-10.26, 0.83, 23.53], [-7.5, 4.71, 23.53], [-7.63, 2.05, 24.74], [-10.0, 3.59, 24.58], [-6.5, 0.01, 25.4], [-8.83, 2.9, 25.87], [-10.08, 1.55, 26.55], [-7.84, 4.42, 26.55], [-5.14, 3.93, 27.04], [-7.57, 2.05, 27.61], [-6.39, 3.4, 28.38], [-9.32, 0.17, 28.39], [-6.82, 5.13, 29.03], [-5.02, 3.47, 29.62], [0.07, 0.95, 48.6], [-7.7, 0.7, 48.59], [-0.91, 4.99, 47.61], [-9.01, 0.83, 47.81], [-8.99, 5.14, 46.9], [-8.62, 2.08, 46.91], [-0.66, 3.43, 46.14], [-6.57, 3.79, 46.14], [-8.8, 3.61, 45.34], [-1.12, 2.22, 45.3], [-10.24, 1.92, 44.47], [-7.36, 5.28, 44.46], [-7.57, 2.52, 43.78], [0.34, 4.69, 43.78], [-9.01, 0.83, 42.94], [-0.91, 4.99, 42.94], [-6.78, 1.03, 42.09], [-0.85, 0.63, 42.08], [-8.33, 4.79, 41.44], [-9.27, 2.41, 41.43], [-1.12, 2.22, 40.59], [-8.8, 3.6, 40.58], [-7.55, 3.34, 39.73], [-10.06, 3.87, 39.74], [-10.27, 1.1, 39.1], [-7.75, 0.56, 39.11], [-6.31, 2.22, 38.25], [-9.01, 0.83, 38.26], [-9.07, 5.19, 37.4], [-8.54, 2.02, 37.4], [-0.65, 3.41, 36.75], [-6.58, 3.8, 36.75], [-8.8, 3.6, 35.9], [-1.12, 2.22, 35.9], [0.14, 1.92, 35.05], [-7.35, 5.28, 35.04], [-7.59, 2.49, 34.35], [-10.01, 4.7, 34.3], [-9.01, 0.84, 33.46], [-0.91, 5.03, 33.51], [-6.77, 1.02, 32.64], [-0.88, 0.69, 32.65], [-8.18, 4.75, 31.92], [-9.41, 2.46, 31.93], [-1.23, 2.36, 31.09], [-8.78, 3.58, 31.08], [-7.58, 3.01, 30.29], [-9.88, 4.17, 30.21], [-4.92, 3.73, 48.6], [-2.3, 3.47, 48.59], [-6.31, 2.22, 47.61], [-3.61, 3.6, 47.81], [-4.01, 2.37, 46.9], [-3.22, 4.85, 46.91], [-6.06, 0.66, 46.14], [-1.58, 1.01, 46.14], [-3.82, 0.84, 45.34], [-6.1, 4.99, 45.3], [-4.85, 4.69, 44.47], [-2.37, 2.51, 44.46], [-2.17, 5.29, 43.78], [-5.05, 1.92, 43.78], [-3.61, 3.6, 42.94], [-6.31, 2.22, 42.94], [-1.38, 3.8, 42.09], [-5.84, 3.4, 42.08], [-3.34, 2.02, 41.44], [-3.88, 5.18, 41.43], [-6.11, 4.99, 40.59], [-3.81, 0.83, 40.58], [-2.56, 0.57, 39.73], [-5.07, 1.1, 39.74], [-4.87, 3.88, 39.1], [-2.36, 3.34, 39.11], [-0.91, 4.99, 38.25], [-3.61, 3.6, 38.26], [-4.08, 2.42, 37.4], [-3.14, 4.79, 37.4], [-6.04, 0.63, 36.75], [-1.59, 1.03, 36.75], [-3.82, 0.83, 35.9], [-6.1, 4.99, 35.9], [-4.84, 4.68, 35.08], [-2.38, 2.52, 35.07], [-2.14, 5.31, 34.4], [-5.07, 1.88, 34.39], [-3.61, 3.61, 33.59], [-6.31, 2.18, 33.53], [-1.42, 3.86, 32.66], [-5.82, 3.39, 32.73], [-3.44, 2.12, 31.97], [-3.86, 5.22, 32.13], [-6.01, 4.86, 31.15], [-3.84, 0.84, 31.21], [-2.6, 0.58, 30.34], [-5.05, 0.89, 30.25]], "relaxed_positions_A": [[0.07, 4.47, 7.4], [-2.26, 1.09, 7.4], [-3.69, 2.78, 8.29], [-1.3, 0.01, 8.51], [-2.13, 4.28, 9.31], [-0.05, 1.27, 9.31], [-2.73, 1.34, 10.12], [-4.65, 4.21, 10.12], [-3.89, 0.0, 10.88], [-1.09, 2.77, 11.2], [-5.08, 0.82, 12.05], [-2.31, 4.72, 12.05], [-2.51, 1.94, 13.09], [-4.87, 3.6, 13.09], [-1.3, 0.0, 13.95], [-3.69, 2.77, 14.25], [-4.82, 1.46, 15.07], [-2.56, 4.08, 15.07], [0.04, 4.08, 15.81], [-2.23, 1.46, 15.81], [-1.09, 2.77, 16.63], [-3.49, 5.54, 16.93], [-2.27, 3.6, 17.79], [0.08, 1.94, 17.79], [0.29, 4.71, 18.82], [-2.48, 0.83, 18.82], [-3.69, 2.77, 19.69], [-1.3, 0.0, 19.99], [-2.02, 4.23, 20.8], [-0.16, 1.31, 20.8], [-2.76, 1.31, 21.54], [-4.62, 4.23, 21.54], [-3.49, 5.54, 22.36], [-1.09, 2.77, 22.66], [-5.07, 0.83, 23.53], [-2.31, 4.71, 23.53], [-2.52, 1.91, 24.53], [-4.85, 3.56, 24.49], [-0.89, 5.51, 25.39], [-3.78, 2.65, 25.69], [-4.77, 1.24, 26.47], [-2.5, 3.88, 26.57], [0.05, 4.08, 27.27], [-2.29, 1.29, 27.25], [-1.19, 2.72, 27.91], [-3.5, 5.28, 28.36], [-2.17, 3.47, 29.29], [-0.27, 1.77, 29.28], [-5.12, 4.47, 7.4], [-7.45, 1.09, 7.4], [-8.89, 2.78, 8.29], [-6.49, 0.01, 8.51], [-7.32, 4.28, 9.31], [-5.24, 1.27, 9.31], [-7.92, 1.34, 10.12], [-9.84, 4.21, 10.12], [-9.09, 0.0, 10.88], [-6.29, 2.77, 11.2], [-10.27, 0.82, 12.05], [-7.5, 4.72, 12.05], [-7.71, 1.94, 13.09], [-10.06, 3.6, 13.09], [-6.49, 0.0, 13.95], [-8.88, 2.77, 14.25], [-10.02, 1.46, 15.07], [-7.75, 4.08, 15.07], [-5.15, 4.08, 15.81], [-7.42, 1.46, 15.81], [-6.29, 2.77, 16.63], [-8.68, 5.54, 16.93], [-7.46, 3.6, 17.79], [-5.11, 1.94, 17.79], [-4.91, 4.71, 18.82], [-7.67, 0.83, 18.82], [-8.88, 2.77, 19.69], [-6.49, 0.0, 19.99], [-7.22, 4.23, 20.8], [-5.36, 1.31, 20.8], [-7.95, 1.31, 21.54], [-9.81, 4.23, 21.54], [-8.68, 5.54, 22.36], [-6.29, 2.77, 22.66], [-10.26, 0.83, 23.53], [-7.5, 4.71, 23.53], [-7.64, 2.04, 24.75], [-10.0, 3.59, 24.61], [-6.49, -0.0, 25.41], [-8.83, 2.89, 25.9], [-10.1, 1.55, 26.57], [-7.81, 4.4, 26.6], [-5.13, 3.93, 27.06], [-7.57, 2.04, 27.61], [-6.42, 3.42, 28.4], [-9.34, 0.16, 28.43], [-6.83, 5.16, 29.08], [-5.04, 3.5, 29.65], [0.06, 0.97, 48.53], [-7.7, 0.71, 48.52], [-0.92, 5.0, 47.54], [-9.01, 0.84, 47.74], [-9.0, 5.15, 46.83], [-8.62, 2.09, 46.84], [-0.67, 3.44, 46.07], [-6.57, 3.8, 46.07], [-8.81, 3.62, 45.27], [-1.12, 2.23, 45.23], [-10.25, 1.93, 44.39], [-7.37, 5.29, 44.39], [-7.57, 2.53, 43.71], [0.34, 4.7, 43.71], [-9.01, 0.84, 42.86], [-0.92, 5.0, 42.87], [-6.79, 1.04, 42.01], [-0.85, 0.65, 42.01], [-8.34, 4.8, 41.36], [-9.28, 2.42, 41.36], [-1.12, 2.23, 40.51], [-8.81, 3.61, 40.51], [-7.55, 3.35, 39.66], [-10.07, 3.88, 39.67], [-10.27, 1.12, 39.03], [-7.76, 0.58, 39.04], [-6.31, 2.23, 38.18], [-9.01, 0.84, 38.19], [-9.08, 5.2, 37.33], [-8.54, 2.03, 37.33], [-0.65, 3.42, 36.68], [-6.58, 3.81, 36.68], [-8.81, 3.62, 35.83], [-1.12, 2.23, 35.83], [0.14, 1.94, 34.98], [-7.37, 5.29, 34.98], [-7.6, 2.5, 34.31], [-10.01, 4.71, 34.27], [-9.01, 0.84, 33.43], [-0.92, 5.04, 33.47], [-6.79, 1.03, 32.61], [-0.87, 0.7, 32.62], [-8.17, 4.76, 31.91], [-9.42, 2.46, 31.93], [-1.24, 2.35, 31.1], [-8.79, 3.59, 31.08], [-7.62, 3.01, 30.27], [-9.91, 4.18, 30.23], [-4.93, 3.74, 48.53], [-2.31, 3.48, 48.52], [-6.31, 2.23, 47.54], [-3.62, 3.62, 47.74], [-4.01, 2.38, 46.83], [-3.23, 4.86, 46.84], [-6.06, 0.67, 46.07], [-1.58, 1.03, 46.07], [-3.82, 0.85, 45.27], [-6.11, 5.0, 45.23], [-4.85, 4.7, 44.39], [-2.38, 2.52, 44.39], [-2.18, 5.3, 43.71], [-5.06, 1.93, 43.71], [-3.62, 3.62, 42.86], [-6.32, 2.23, 42.87], [-1.39, 3.81, 42.01], [-5.84, 3.42, 42.01], [-3.35, 2.03, 41.36], [-3.88, 5.2, 41.36], [-6.11, 5.0, 40.51], [-3.82, 0.84, 40.51], [-2.56, 0.58, 39.66], [-5.08, 1.11, 39.67], [-4.88, 3.89, 39.03], [-2.36, 3.35, 39.04], [-0.92, 5.0, 38.18], [-3.62, 3.62, 38.19], [-4.09, 2.43, 37.33], [-3.14, 4.8, 37.33], [-6.05, 0.65, 36.68], [-1.59, 1.04, 36.68], [-3.82, 0.84, 35.83], [-6.11, 5.0, 35.83], [-4.84, 4.7, 35.01], [-2.39, 2.52, 35.0], [-2.15, 5.31, 34.36], [-5.07, 1.9, 34.35], [-3.62, 3.62, 33.55], [-6.32, 2.2, 33.5], [-1.43, 3.86, 32.63], [-5.82, 3.41, 32.69], [-3.43, 2.12, 31.97], [-3.87, 5.24, 32.12], [-6.01, 4.89, 31.15], [-3.84, 0.86, 31.21], [-2.6, 0.59, 30.34], [-5.05, 0.91, 30.24]], "largest_force_eV_per_A": 0.065}, "notes_on_the_results": {"warnings": ["The interface has rearranged, moving an atom of O in LaNbO₄ by 1.7 Å. The work includes that, and another search could end elsewhere."]}, "run_times": ["structure search with the learned potential PET-MAD and D3 (192 atoms): 442 s on 16 vCPUs (AMD EPYC).", "r²SCAN+rVV10 potentials and edges of a bulk crystal in our DFT code (12 atoms): 7 s on 16 vCPUs (AMD EPYC).", "HSE06 band edges of a bulk crystal in our DFT code (12 atoms): 18 s on 16 vCPUs (Intel Xeon).", "r²SCAN+rVV10 potentials and edges of a bulk crystal in our DFT code (12 atoms): 5 s on 16 vCPUs (AMD EPYC).", "HSE06 band edges of a bulk crystal in our DFT code (12 atoms): 121 s on 16 vCPUs (Intel Xeon).", "r²SCAN+rVV10 relaxation of a slab in our DFT code, 2 runs (96 to 192 atoms): 252 to 1,616 s each on 16 vCPUs (AMD EPYC).", "r²SCAN+rVV10 single point of a slab in our DFT code, 2 runs (96 to 192 atoms): 81 to 468 s each on 16 vCPUs (AMD EPYC, Intel Xeon).", "r²SCAN+rVV10 relaxation of a slab in our DFT code (96 atoms): 74 s on 16 vCPUs (AMD EPYC).", "r²SCAN+rVV10 single point of a slab in our DFT code (96 atoms): 45 s on 16 vCPUs (Intel Xeon)."]}